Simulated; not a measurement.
{"formula": "LaAgAl3", "space_group": "I4mm", "property": "orbital make-up of the electronic states", "method": {"name": "r²SCAN, with Löwdin's projections of the states", "program": "our DFT code", "known_error": "In our tests on 61 crystals, our DFT code and VASP agreed within 0.05 eV on a centre and 1 point on a share nine times in ten, but another choice of orbitals often changes a share by 10 to 60% of itself, and typically moves a centre by 0.1 eV, or by 0.3 for an early metal's d and 0.7 for a metal's p."}, "notes": ["Our DFT code projects the states on free atoms' orbitals, made orthogonal by Löwdin's method, and our own script averages over energy, so counts and shares are approximate.", "A shell's centre is the mean energy of the middle 80% of its filled states, over all its element's atoms, and its marks are the means around their 10% and 90% points. Its count includes its share of the bonds, so a formally empty shell has one too.", "Energies are from the Fermi level, and states are counted down to −12 eV, or −17 for La 5d and Al 3p. A shell may have gaps between its marks, so its centre is a mean and needn't be a level. Weight in a distant band can pull a mark far out, and the centre too.", "Densities of states are of both spins, and are converged to about 5%, except beside narrow peaks and in dips. Those at the Fermi level are averaged over about 0.1 eV, so beside a steep edge they take in its tail.", "The rest of the states lies in shells that aren't named, such as most elements' outer s, or in no orbital, as between the atoms. Most metals' empty p shells aren't projected on, so their neighbours' counts and shares take in part of that weight.", "The d shell of La is wide enough to take in part of the neighbours' states, so its weight in the filled states and at the Fermi level can be too high.", "The f shell of La is empty in the free atom, so its count is mixed in from other states, and its weight in the filled states and at the Fermi level depends much on the projection."], "values": {"filled_shells": {"La 5d": {"electrons_per_atom": 2.3, "centre_eV": -2.04, "lower_mark_eV": -5.9, "upper_mark_eV": -0.4}, "La 4f": {"electrons_per_atom": 0.1, "centre_eV": -1.57, "lower_mark_eV": -4.9, "upper_mark_eV": -0.2}, "Ag 4d": {"electrons_per_atom": 9.7, "centre_eV": -5.83, "lower_mark_eV": -6.4, "upper_mark_eV": -4.9}, "Al 3p": {"electrons_per_atom": 2.2, "centre_eV": -2.89, "lower_mark_eV": -6.8, "upper_mark_eV": -0.7}}, "states_at_the_fermi_level_per_eV_per_atom": 0.26, "mean_states_per_eV_per_atom_in_ranges_from_the_fermi_level": {"−1.5 to 0 eV": 0.51, "−0.3 to 0 eV": 0.33, "0 to 0.3 eV": 0.22, "0 to 1.5 eV": 0.37}, "shares_at_the_fermi_level_percent": {"Al 3p": 43, "La 5d": 37, "La 4f": 4, "Ag 4d": 3, "the rest": 13}, "states_at_the_fermi_level_per_eV_per_atom_of_its_element": {"La 5d": 0.48, "La 4f": 0.053, "Ag 4d": 0.037, "Al 3p": 0.18}}, "structure": {"cell": {"a": 4.362, "c": 11.077}, "sites": [["La", "2a", 0, 0, 0], ["Ag", "2a", 0, 0, 0.364], ["Al", "2a", 0, 0, 0.5938], ["Al", "4b", 0, 0.5, 0.238]], "relaxed_in": "r²SCAN", "starting_structure": "a guess, made by putting other elements into another crystal's structure, and relaxing or resizing it with learned potentials"}, "ground_state": {"method": "r²SCAN", "program": "our DFT code", "energy_above_hull_meV_per_atom": 0, "magnetic_order": "none"}, "notes_on_the_results": {"notes": ["Within 1.5 eV of the Fermi level the density of states, per eV and atom and averaged over about 0.1 eV, is highest (0.71) at −1.25 eV. It stays above half of that from −2.73 to −0.23 eV, which reaches beyond those 1.5 eV. Within 1.5 eV of the Fermi level it is lowest (0.20) at +0.40 eV."]}, "run_times": {"this_property": ["Our DFT code, r²SCAN single point with density of states (5 atoms, 9×9×9 k-mesh, 16×16×16 k-mesh for the density of states): 41 s on 4 vCPUs (AMD EPYC)."]}}